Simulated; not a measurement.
{"formula": "LaInPo2", "space_group": "Amm2", "property": "band gap", "method": {"name": "HSE06, without phonons or spin–orbit coupling, but for the values that name the coupling", "program": "dft", "known_error": "In our tests on 27 semiconductors to which it gave under 1 eV, HSE06 missed the measured gap by 0.2 eV on average."}, "notes": ["HSE06's band edges were sought on its k-mesh, at points where the ground state's bands lie at or near their edges, and where its own levels pointed to a narrower gap. So a place that symmetry doesn't fix is usually taken from those bands, and is only rough.", "The change that spin–orbit coupling makes to the gap is from HSE06 made self-consistent with it.", "The gap with the coupling is the one to compare with measurement.", "In our tests on 16 gaps under 4 eV, HSE06 with the coupling was 0.2 eV narrower than measured on average, and it can be 1 eV narrower in an ionic crystal.", "Coordinates of k are in the reciprocal axes of the conventional cell.", "The remaining notes are on the crystal's structure and ground state.", "Nearly all the compounds of Po from which the hull is built are copies of like elements' compounds, so a missing competing phase is likelier than usual.", "The ground state's two gaps alone don't show whether spin–orbit coupling has inverted the bands."], "caution": "Some of these results are doubtful; see the notes after them.", "structure": {"cell": {"a": 4.734, "b": 4.53, "c": 12.329}, "sites": [["La", "2a", 0, 0, 0], ["In", "2b", 0.5, 0, 0.192], ["Po", "2a", 0, 0, 0.7101], ["Po", "2b", 0.5, 0, 0.431]], "relaxed_in": "r²SCAN+rVV10", "starting_structure": "a guess, made by putting other elements into another crystal's structure, with its cell estimated from like compounds, by learned potentials and a fit to DFT's volumes"}, "values": {"band_gap_eV": 0.36, "gap_type": "indirect", "valence_top_at": "near k = (0.5, 0, 0.67)", "conduction_bottom_at": "near k = (0.5, 0, 0.43)", "least_direct_gap_eV": 0.39, "least_direct_gap_at": "near k = (0.5, 0, 0.48)", "band_gap_with_spin_orbit_eV": 0.21, "least_direct_gap_with_spin_orbit_eV": 0.25}, "ground_state": {"method": "r²SCAN+rVV10", "program": "dft", "energy_above_hull_meV_per_atom": 0, "band_gap_eV": 0.29, "band_gap_with_spin_orbit_eV": 0.16, "magnetic_order": "none"}, "notes_on_the_results": {"notes": ["At their nearest, the two edges' k-points lie 0.12 Å⁻¹ apart.", "In so narrow a gap the coupling may have inverted the bands, which this calculation doesn't check."]}, "run_times": {"this_property": ["HSE06 single point with band energies, 3 runs (4 atoms, 144 k-points): from 17 s to 40 s (both of those: bands at 7 k-points) on 16 vCPUs, summing to 77 s.", "HSE06+SOC single point with band energies, 5 runs (4 atoms, 144 k-points): from 11 min (bands at 4 k-points) to 28 min (bands at 10 k-points) on 16 vCPUs (Intel Xeon), summing to 99 min.", "Together these used 27 vCPU-hours."]}}